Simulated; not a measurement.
{"formula": "PdPtSb2", "space_group": "P-3m1", "property": "plasma frequency and Fermi velocity", "method": {"name": "r²SCAN", "program": "The DFT code and BoltzTraP2 26.3.1", "known_error": "In our tests on 28 metals, its plasma frequencies missed the measured ones by 13% in the median and were mostly too high, most of all in the magnets Fe and FeSn, at 1.7 and 2.6 times the measured."}, "notes": ["BoltzTraP2 interpolated the bands from 748 irreducible k-points. The sums over the Fermi surface are at 300 K, without spin–orbit coupling. The plasma frequency is Drude's, unscreened. All electrons are taken to have one mean free path λ, which isn't calculated. Correlations that make electrons heavier are left out."], "values": {"plasma_frequency_eV": 6.29, "rms_fermi_velocity_1e5_m_per_s": 8.19, "resistivity_times_mean_free_path_1e-16_ohm_m2": 11.0, "lowest_plasma_frequency_eV": 5.92, "highest_plasma_frequency_eV": 6.46, "resistivity_times_mean_free_path_along_best_axis_1e-16_ohm_m2": 10.5, "resistivity_times_mean_free_path_along_worst_axis_1e-16_ohm_m2": 12.0}, "structure": {"cell": {"a": 4.127, "c": 5.638}, "sites": [["Pd", "1a", 0, 0, 0], ["Pt", "1b", 0, 0, 0.5], ["Sb", "2d", "1/3", "2/3", 0.2585]], "relaxed_in": "r²SCAN", "starting_structure": "a guess, made by putting other elements into another crystal's structure, and relaxing or resizing it with learned potentials"}, "ground_state": {"method": "r²SCAN", "program": "dft", "energy_above_hull_meV_per_atom": 39, "magnetic_order": "none"}, "notes_on_the_results": {"notes": ["The plasma frequency is 6.46 eV in the ab plane and 5.92 along c, with a root mean square of 6.29. On their own k-mesh, these sums have 0.47 states per eV and atom at the Fermi level.", "The resistivity times λ is 10.5 × 10⁻¹⁶ Ω m² in the ab plane and 12.0 along c, with a harmonic mean of 11.0."]}, "run_times": {"this_property": ["r²SCAN single point with band energies, 4 runs (4 atoms, 700 k-points): from 10 s (bands at 320 k-points) to 14 s (bands at 290 k-points) on 4 vCPUs (AMD EPYC), summing to 49 s.", "r²SCAN single point with band energies (4 atoms, 700 k-points, bands at 748 k-points): 9 s on 16 vCPUs (AMD EPYC).", "BoltzTraP2, band interpolation and Boltzmann transport, 3 runs (4 atoms, 4 bands): from 12 s (748 irreducible k-points) to 22 s (290 irreducible k-points) on 4 vCPUs (Intel Xeon), summing to 52 s.", "Together these used 9.1 vCPU-minutes."]}}